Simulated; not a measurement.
{"property": "how strain changes a point defect's energies", "host": "polar orthorhombic HfO2", "formula": "HfO2", "defect": "N on a site of O paired with Sr on a site of Hf", "symbol": "N_O–Sr_Hf", "method": "Plane-wave PAW DFT, in a supercell of 144 sites with one k-point away from Γ, Gaussian smearing of 0.01 eV and no symmetry, at 0 K and without vibrations, dispersion or spin–orbit coupling. Each charge starts from its own lowest site, structure and spin, which a search of many sites, rebonded shapes and random moves had found in r²SCAN and HSE06, without strain and with an older build. HSE06 relaxed the atoms to 0.005 eV/Å without strain, and to 0.01 at each strain of the series. DD-r²SCAN and r²SCAN each moved the atoms again, without strain. Each method has its own lattice and elastic constants, and its cutoff's middle is 510 eV in HSE06, 570 eV in DD-r²SCAN and 570 eV in r²SCAN. DD-r²SCAN is a dielectric-dependent global hybrid on r²SCAN, whose 21.2% of exact exchange is the inverse of r²SCAN's optical permittivity. Each relaxed cell was searched for lower electronic states, with an open shell's net spin held. A strained one starts from the unstrained structure and magnetic order, so another form may come lower under strain. Dipoles come from the stress less the perfect supercell's, averaged over the defect's own symmetry. Charged formation energies have Kumagai and Oba's correction, with r²SCAN's static permittivity and its slope in the strain. Their dipoles take the band edge's own slope, in place of the program's estimated offset.", "known_error": "Against measurements, and as a share of their mean size, HSE06 missed the volumes of 12 dopants in Si, Ge, GaAs and diamond by 20% on average, the pressure shifts of 16 levels in Si, Ge, GaAs and InP by 19%, and the traceless dipoles of 6 defects in Si and diamond by 26%, with every clear sign right. Most of those levels' shifts are largely the band's own. No other host was checked, and so no oxide or nitride.", "definitions": "Strain and stress are positive in tension. The conventional cell's a lies along x and its b in the plane of x and y, and tensors are listed as xx, yy, zz, yz, xz and xy. The elastic dipole is minus the formation energy's slope in the strain, with the atoms' chemical potentials fixed. The relaxation volume is that energy's slope in the pressure, where 1 Å³ is 6.24 meV/GPa. It's the crystal's change of volume at a fixed number of sites. An atom's listed neighbours are only its nearest, and may leave out bonds that are over about a tenth longer. A charged defect's values depend on where its electrons go, and have the Fermi level tied to the valence band's top unless they name the conduction band. Where a strain splits either edge, dipoles and slopes take its mean, while the series takes the highest valence state and the lowest conduction one. Under biaxial strain the crystal is a film on the named plane with a free face, and under uniaxial stress a bar along the named direction with free sides, both by linear elasticity. The values hold only for the printed form and its copies under the host's symmetry. Any form on an unlike site or along an unlike bond wasn't strained, though it can lie close in energy and have slopes of the other sign.", "notes": ["By the search it can also take the charge -3, -2, +2, +3 and +5, at which it wasn't strained.", "All the methods share a supercell and k-point that needn't have the host's symmetry. Where an unpaired electron has nearly equal orbitals to choose from, that can pick one or turn the dipole."], "host_crystal": {"space_group": "Pca2_1", "a_b_c_Å": {"HSE06": [5.245, 5.034, 5.061], "DD-r²SCAN": [5.226, 5.017, 5.043], "r²SCAN": [5.246, 5.03, 5.059]}, "volume_per_atom_Å3": {"HSE06": 11.14, "DD-r²SCAN": 11.02, "r²SCAN": 11.12}, "bulk_modulus_GPa": {"HSE06": 222, "DD-r²SCAN": 235, "r²SCAN": 223}, "elastic_constants_in_HSE06_GPa": {"C11": 384, "C12": 146, "C13": 108, "C22": 425, "C23": 134, "C33": 416, "C44": 100, "C55": 93, "C66": 137}, "band_gap_eV": {"HSE06": 6.09, "DD-r²SCAN": 6.9, "r²SCAN": 4.94}, "gap_under_pressure_meV_per_GPa": {"HSE06": 8.8, "DD-r²SCAN": 11.3, "r²SCAN": 11.1}, "dipole_to_add_per_unit_charge_for_the_conduction_band_in_HSE06_eV": [-0.1, 2.9, 3.4, 0.0, 0.0, 0.0]}, "states": [{"charge": 1, "net_spin_μB": 0, "structure_in_HSE06": {"point_group_within_0.1_Å": "1", "in_words": "One Sr has 6 O at 2.24 to 2.47 Å, and lies on a site of Hf, which in the perfect crystal has 7 neighbours at a mean 2.15 Å. One N lies between the sites, with 2 O at 1.44 to 1.45 Å, 1 Hf at 2.11 Å and 1 Hf at 2.27 Å. A site of O, which in the perfect crystal has 3 neighbours at a mean 2.10 Å, is empty, with 1 Sr at 2.09 Å, 1 Hf at 2.23 Å and 1 Hf at 2.44 Å from its middle. The host's other largest moves are O by 0.63 Å, Hf by 0.44 Å and O by 0.39 Å.", "nearest_atoms_Å": ["N -0.71 -0.56 1.13", "Sr 0.67 0.75 -1.44", "O -1.11 -0.33 2.50", "O -1.97 -0.77 0.44", "Hf -1.80 1.25 1.03", "Hf 1.00 -2.05 1.10", "O 1.51 -1.13 -2.32", "O 2.11 1.93 -0.08", "O -1.26 -0.29 -2.34", "O 2.28 1.94 -2.82", "O -0.65 2.34 -0.17", "O -0.62 2.32 -2.85"]}, "Bader_charges_and_volumes_in_HSE06": "Sr +1.60 e and 14.6 Å³; N -0.30 e and 9.6 Å³; the perfect host's Hf +2.78 e and 9.7 Å³; the perfect host's O -1.39 e and 11.9 Å³", "elastic_dipole_eV": {"HSE06": [20.0, 33.7, 24.2, 2.5, -3.7, -1.1], "DD-r²SCAN": [20.6, 34.7, 25.0, 2.8, -3.8, -1.4], "r²SCAN": [20.0, 34.0, 24.5, 2.8, -3.5, -1.3]}, "relaxation_volume_Å3": {"HSE06": 18.3, "DD-r²SCAN": 17.9, "r²SCAN": 18.5}, "relaxation_volume_with_the_Fermi_level_at_the_conduction_band_Å3": {"HSE06": 19.7, "DD-r²SCAN": 19.7, "r²SCAN": 20.2}, "slopes_of_the_formation_energy": {"meV_per_%_of_biaxial_strain": {"(0 0 1)": {"HSE06": -396, "DD-r²SCAN": -403, "r²SCAN": -393}}, "meV_per_%_of_strain_under_uniaxial_stress": {"[1 0 0]": {"HSE06": -62, "DD-r²SCAN": -56, "r²SCAN": -54}}}}, {"charge": 0, "net_spin_μB": 1, "structure_in_HSE06": {"point_group_within_0.04_Å": "1", "in_words": "One N lies between the sites, with 1 O at 1.38 Å and 2 Hf at 2.16 Å. One Sr has 6 O at 2.33 to 2.54 Å and 1 N at 2.72 Å, and lies 0.29 Å from a site of Hf, which in the perfect crystal has 7 neighbours at a mean 2.15 Å. A site of O, which in the perfect crystal has 3 neighbours at a mean 2.10 Å, is empty, with 1 Sr at 1.76 Å, 1 Hf at 2.37 Å and 1 Hf at 2.56 Å from its middle. The host's other largest moves are Hf by 0.62 Å, O by 0.36 Å and O by 0.32 Å. The largest moments, in μB, are 0.64 on N and 0.16 on O.", "nearest_atoms_Å": ["N -0.51 1.06 -0.33", "Sr 0.61 -1.26 0.53", "O -0.71 2.37 -0.72", "Hf -2.27 0.98 0.92", "Hf 0.55 1.25 -2.21", "O -0.76 -2.57 1.89", "O 2.61 -0.35 -0.33", "O 1.38 -0.41 2.65", "O -0.92 -2.59 -0.83", "O 1.94 -2.94 -0.79", "O 2.03 -2.88 1.88", "O -3.73 -0.28 2.13"]}, "Bader_charges_and_volumes_in_HSE06": "N -0.55 e and 11.1 Å³; Sr +1.61 e and 14.8 Å³", "elastic_dipole_eV": {"HSE06": [20.0, 20.0, 27.5, 1.9, -0.9, 1.5], "DD-r²SCAN": [20.9, 20.4, 28.1, 2.0, -1.2, 1.5], "r²SCAN": [20.1, 19.7, 27.1, 1.9, -1.0, 1.5]}, "relaxation_volume_Å3": {"HSE06": 16.3, "DD-r²SCAN": 15.9, "r²SCAN": 16.1}, "slopes_of_the_formation_energy": {"meV_per_%_of_biaxial_strain": {"(0 0 1)": {"HSE06": -239, "DD-r²SCAN": -245, "r²SCAN": -236}}, "meV_per_%_of_strain_under_uniaxial_stress": {"[1 0 0]": {"HSE06": -96, "DD-r²SCAN": -98, "r²SCAN": -95}}}}, {"charge": -1, "net_spin_μB": 0, "structure_in_HSE06": {"point_group_within_0.1_Å": "1", "in_words": "One N has 1 O at 1.52 Å and 2 Hf at 2.07 to 2.11 Å, and lies 0.82 Å from a site of O, which in the perfect crystal has 3 neighbours at a mean 2.10 Å. One Sr has 6 O at 2.34 to 2.56 Å and 1 N at 2.50 Å, and lies 0.31 Å from a site of Hf, which in the perfect crystal has 7 neighbours at a mean 2.15 Å. The host's other largest moves are O by 0.33 Å and Hf by 0.32 Å.", "nearest_atoms_Å": ["N -0.41 1.13 -0.34", "Sr 0.42 -1.12 0.36", "O -0.92 2.49 -0.79", "Hf -2.28 1.22 0.56", "Hf 0.32 1.34 -2.31", "O -0.95 -2.43 1.72", "O 2.45 -0.25 -0.48", "O 1.17 -0.31 2.51", "O -1.11 -2.48 -0.99", "O 1.75 -2.83 -0.96", "O 1.84 -2.76 1.71"]}, "Bader_charges_and_volumes_in_HSE06": "N -1.00 e and 11.8 Å³; Sr +1.60 e and 14.5 Å³", "elastic_dipole_eV": {"HSE06": [16.3, 17.3, 23.5, 1.5, -1.8, 3.5], "DD-r²SCAN": [17.7, 17.9, 23.9, 1.5, -2.1, 3.6], "r²SCAN": [17.0, 17.3, 23.3, 1.4, -1.9, 3.6]}, "relaxation_volume_Å3": {"HSE06": 13.8, "DD-r²SCAN": 13.6, "r²SCAN": 13.9}, "relaxation_volume_with_the_Fermi_level_at_the_conduction_band_Å3": {"HSE06": 12.4, "DD-r²SCAN": 11.8, "r²SCAN": 12.1}, "slopes_of_the_formation_energy": {"meV_per_%_of_biaxial_strain": {"(0 0 1)": {"HSE06": -200, "DD-r²SCAN": -213, "r²SCAN": -203}}, "meV_per_%_of_strain_under_uniaxial_stress": {"[1 0 0]": {"HSE06": -74, "DD-r²SCAN": -81, "r²SCAN": -77}}}}], "levels": [{"transition": "(+1/0)", "notes": ["These charges' lowest forms are different centres, on unlike sites, along unlike axes or with their parts exchanged. So this level and its shifts hold only if the defect can move from one to the other."], "above_the_valence_band_eV": {"HSE06": 1.87, "DD-r²SCAN": 1.98, "r²SCAN": 0.86}, "growth_of_its_distance_from_the_valence_band_meV_per_GPa": {"HSE06": -13, "DD-r²SCAN": -13, "r²SCAN": -15}, "growth_of_its_distance_from_the_conduction_band_meV_per_GPa": {"HSE06": 21, "DD-r²SCAN": 24, "r²SCAN": 26}}, {"transition": "(0/-1)", "above_the_valence_band_eV": {"HSE06": 2.23, "DD-r²SCAN": 2.63, "r²SCAN": 1.42}, "growth_of_its_distance_from_the_valence_band_meV_per_GPa": {"HSE06": -16, "DD-r²SCAN": -14, "r²SCAN": -14}, "growth_of_its_distance_from_the_conduction_band_meV_per_GPa": {"HSE06": 25, "DD-r²SCAN": 26, "r²SCAN": 25}}], "agreement_of_the_methods": "Each of the defect's volumes and slopes has 3 methods. Of the 15 that aren't close to zero, they agree on every sign, and their range is a median 4% of the largest size. They agree on the order of the charges' volumes.", "series_in_HSE06": {"hydrostatic_pressure": {"volume_change_%": [-1.5, 0.0, 1.5], "pressure_GPa": [3.48, 0.0, -3.15], "band_gap_eV": [6.121, 6.085, 6.062], "charge_+1": {"change_in_formation_energy_meV": [380, 0, -378], "the_same_at_the_conduction_band_meV": [416, 0, -402], "mean_distance_from_Sr_to_its_6_nearest_O_Å": [2.359, 2.375, 2.391], "mean_distance_from_N_to_its_2_nearest_O_Å": [1.443, 1.445, 1.446]}, "charge_0": {"change_in_formation_energy_meV": [341, 0, -336], "mean_distance_from_N_to_its_1_nearest_O_Å": [1.374, 1.375, 1.375], "mean_distance_from_Sr_to_its_6_nearest_O_Å": [2.423, 2.434, 2.446]}, "charge_-1": {"change_in_formation_energy_meV": [290, 0, -281], "mean_distance_from_N_to_its_1_nearest_O_Å": [1.523, 1.524, 1.525], "mean_distance_from_Sr_to_its_6_nearest_O_Å": [2.43, 2.444, 2.458]}, "(+1/0)_between_different_centres_above_the_valence_band_eV": [1.833, 1.872, 1.915], "(0/-1)_above_the_valence_band_eV": [2.175, 2.225, 2.28]}, "biaxial_strain_on_(0 0 1)": {"strain_%": [-2.0, -1.0, 0.0, 1.0, 2.0], "stress_GPa": [-10.51, -5.04, 0.0, 4.52, 8.34], "volume_change_per_unit_strain": 1.42, "band_gap_eV": [6.093, 6.098, 6.085, 6.081, 6.102], "rise_of_the_valence_top_beyond_its_mean_slope_meV": [17, -2, 0, -3, -18], "charge_+1": {"change_in_formation_energy_meV": [780, 388, 0, -400, -803], "the_same_at_the_conduction_band_meV": [787, 400, 0, -404, -786], "mean_distance_from_Sr_to_its_6_nearest_O_Å": [2.344, 2.359, 2.375, 2.391, 2.409], "mean_distance_from_N_to_its_2_nearest_O_Å": [1.442, 1.444, 1.445, 1.446, 1.446]}, "charge_0": {"change_in_formation_energy_meV": [456, 235, 0, -240, -469], "mean_distance_from_N_to_its_1_nearest_O_Å": [1.373, 1.374, 1.375, 1.375, 1.374], "mean_distance_from_Sr_to_its_6_nearest_O_Å": [2.409, 2.421, 2.434, 2.447, 2.46]}, "charge_-1": {"change_in_formation_energy_meV": [368, 200, 0, -196, -368], "mean_distance_from_N_to_its_1_nearest_O_Å": [1.515, 1.52, 1.524, 1.527, 1.53], "mean_distance_from_Sr_to_its_6_nearest_O_Å": [2.419, 2.431, 2.444, 2.457, 2.472]}, "(+1/0)_between_different_centres_above_the_valence_band_eV": [1.549, 1.72, 1.872, 2.033, 2.206], "(0/-1)_above_the_valence_band_eV": [2.136, 2.189, 2.225, 2.268, 2.326]}, "uniaxial_stress_along_[1 0 0]": {"strain_%": [-1.0, 0.0, 1.0], "stress_GPa": [-3.36, 0.0, 3.11], "volume_change_per_unit_strain": 0.54, "band_gap_eV": [6.071, 6.085, 6.102], "charge_+1": {"change_in_formation_energy_meV": [60, 0, -63], "the_same_at_the_conduction_band_meV": [45, 0, -46], "mean_distance_from_Sr_to_its_6_nearest_O_Å": [2.371, 2.375, 2.378], "mean_distance_from_N_to_its_2_nearest_O_Å": [1.444, 1.445, 1.445]}, "charge_0": {"change_in_formation_energy_meV": [95, 0, -95], "mean_distance_from_N_to_its_1_nearest_O_Å": [1.374, 1.375, 1.375], "mean_distance_from_Sr_to_its_6_nearest_O_Å": [2.43, 2.434, 2.438]}, "charge_-1": {"change_in_formation_energy_meV": [74, 0, -72], "mean_distance_from_N_to_its_1_nearest_O_Å": [1.523, 1.524, 1.525], "mean_distance_from_Sr_to_its_6_nearest_O_Å": [2.44, 2.444, 2.448]}, "(+1/0)_between_different_centres_above_the_valence_band_eV": [1.908, 1.872, 1.84], "(0/-1)_above_the_valence_band_eV": [2.204, 2.225, 2.248]}}, "run_times": ["HSE06 relaxation and search for lower states of the perfect supercell, in the DFT code (144 atoms): 43 s on one H200.", "HSE06 relaxation and search for lower states, in the DFT code, 3 runs (144 atoms): 42 to 48 s each on one H100.", "HSE06 relaxations and searches for lower states under strain of the perfect supercell, in the DFT code, 3 runs (144 atoms): 71 to 142 s each on one H200.", "HSE06 relaxations and searches for lower states under strain, in the DFT code, 3 runs (144 atoms): 270 to 299 s each on one H100.", "DD-r²SCAN relaxation and search for lower states of the perfect supercell, in the DFT code (144 atoms): 57 s on one H100.", "DD-r²SCAN relaxation and search for lower states, in the DFT code, 3 runs (144 atoms): 53 to 58 s each on one H100.", "r²SCAN relaxation and search for lower states of the perfect supercell, in the DFT code (144 atoms): 171 s on 16 vCPUs (AMD EPYC).", "r²SCAN relaxation and search for lower states, in the DFT code, 3 runs (144 atoms): 251 to 674 s each on 16 vCPUs (Intel Xeon 6975P-C, Intel Xeon Platinum 8259CL)."]}